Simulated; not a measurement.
{"series": "Paramagnetic pairs with P on a site of Si in 3C-SiC, at the charge +1", "what_changes": "its partner (a small v is a vacancy)", "about": "These values are gathered from the members' own records, and the series may have further members that aren't given here. A pair of members is compared in the methods that have both. The methods disagree on it if two put it in opposite orders, each by more than any stated margin, and it's otherwise too close to tell if one is within that margin. Signs are counted likewise. A percentage is null where the mean size is within the margin. Agreement between methods doesn't show that they're right.", "quantities": [{"quantity": "the principal hyperfine coupling of ¹³C, for the shell and along the axis where it's largest in HSE06, in MHz", "methods_and_checks": ["These are calculated by DFT in VASP, in HSE06, a dielectric-dependent PBE0, r²SCAN and PBEsol, all at HSE06's static structure, with no spin–orbit coupling. Even in the hybrids, a small isotropic part can be off by tens of per cent or more for that reason, as each record's tests on radicals show. Each cell has one k-point. For the same spin density a coupling goes as 1/S. Against measured couplings, HSE06's median error in size was 7% for nuclei other than transition-metal guests' own, which passed our check, and 39% for those, which missed it: d³ and d⁵ ions were too small, and the d⁷ and d⁸ ions of Co, Ni and Cu too large."], "members": [{"member": "B_C, S = 1/2", "note": "its own record has a further note; its spin is spread widely", "HSE06": 35.3}, {"member": "H_i, S = 1/2", "note": "its own record has a further note; never the lowest charge", "HSE06": 51.5, "DD-PBE0": 49.8, "r²SCAN": 53.0}]}, {"quantity": "the principal hyperfine coupling of ²⁹Si, for the shell and along the axis where it's largest in HSE06, in MHz", "methods_and_checks": ["These are calculated by DFT in VASP, in HSE06, a dielectric-dependent PBE0, r²SCAN and PBEsol, all at HSE06's static structure, with no spin–orbit coupling. Even in the hybrids, a small isotropic part can be off by tens of per cent or more for that reason, as each record's tests on radicals show. Each cell has one k-point. For the same spin density a coupling goes as 1/S. Against measured couplings, HSE06's median error in size was 7% for nuclei other than transition-metal guests' own, which passed our check, and 39% for those, which missed it: d³ and d⁵ ions were too small, and the d⁷ and d⁸ ions of Co, Ni and Cu too large."], "members": [{"member": "B_C, S = 1/2", "note": "its own record has a further note; its spin is spread widely", "HSE06": -35.6}, {"member": "H_i, S = 1/2", "note": "its own record has a further note; never the lowest charge", "HSE06": -40.1, "DD-PBE0": -39.1, "r²SCAN": -38.4}]}]}